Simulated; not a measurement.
{"subject": "Segregation of Au to the Σ5 (210)[001] symmetric tilt boundary of Mo (bcc)", "series": ["Guests at the Σ5 (210)[001] symmetric tilt boundary of Mo (bcc), in which the guest changes", "Au at the grain boundaries of Mo (bcc), in which the boundary changes", "Au at the Σ5 (210)[001] symmetric tilt boundary of bcc metals, in which the host changes"], "method": "Plane-wave PAW r²SCAN, at a cutoff of 450 eV, with no spin–orbit coupling, zero-point energy or entropy. The periodic cell has 146 sites and one guest for every 0.89 nm² of the boundary, 7.0 Å from its images. Its size is fixed, and its second boundary, whose atoms are held, is 13.1 Å away. The learned potential PET-MAD proposed forms at the boundary from 38 starts. r²SCAN relaxed 7 of those forms, mostly the likeliest to be lowest. The perfect crystal, in a cell of 128 sites, was searched likewise. The starts had the guest both on sites and in holes, and an atom that it replaces goes to the perfect crystal. A guest beside a vacancy wasn't tried, and a large one may lie lower there. Relaxations ran to 0.015 eV/Å, looser than the program's default, on 4 k-points with a Gaussian smearing of 0.25 eV. Each energy is a single point on 24 k-points, at a smearing of 0.15 eV, with a search for lower electronic states, extrapolated to no smearing. In those the program solves a few k-points and interpolates to the rest, which isn't its default, and the search's trials take a coarser mesh. The other cells' meshes are about as dense. The other methods are such single points on r²SCAN's lowest structures, scaled to their own volume of Mo: PBEsol (330 eV, lengths × 0.9932) and RPBE (330 eV, lengths × 1.008). Neighbours are an element's atoms up to 1.25 times as far as its nearest. A segregation energy is a form's energy less that of the guest's lowest form in the perfect crystal, so a negative one means that the boundary binds it. Whether the guest would dissolve or precipitate isn't tested.", "known_errors": "In our tests on 14 cases in metals, twice the area moved the lowest segregation energy by 0.04 eV on average (6% of the mean size, and at most 0.20 eV), and the change in the work of separation by 0.05 eV on average (5% of the mean size, and at most 0.39 eV). Harder searches on other potentials found a form over 0.05 eV lower, in the bulk or at the boundary, in none of 40 random cases, and on the faces in 1 of 40.", "lab_check": "This sort missed its lab check, of segregation energies in metals. Differences between guests' enthalpies in one metal were off by 0.43 eV, or 139% of their measured size. The median of three of our higher-energy boundaries stood for a polycrystal. Ours is the lowest site's energy at 0 K, while a measurement is made hot, and averages over many sites.", "clean_boundary": {"method": "r²SCAN", "crystal": "bcc", "sigma": 5, "disorientation_deg": 36.87, "energy_J_m2": 2.16, "excess_volume_A": 0.24, "work_of_separation_J_m2": 4.6, "roomiest_hole_radius_A": 2.07, "roomiest_hole_radius_in_the_bulk_A": 1.76, "repeat_in_coincidence_cells": 4, "found_by": "A search of 8,089 trials on interatomic potentials, ranked by the learned PET-MAD, varied the grains' slide, the boundary's number of atoms and its repeat, at the crystal's composition. r²SCAN relaxed the lowest candidates, and this is the lowest of those that ended soundly, or the simplest that ties with it. Another form lies within 3% of its energy."}, "in_the_perfect_crystal": [{"form": "in place of Mo", "r²SCAN": {"site_without_the_guest": {"neighbours": "14 Mo at a mean 2.91 Å", "Voronoi_volume_A3": 15.6}, "guest_to_neighbours_A": {"Mo": [2.8, 2.8, 2.8, 2.8, 2.8, 2.8, 2.8, 2.8, 3.11, 3.11, 3.11, 3.11, 3.11, 3.11]}, "guest_Voronoi_volume_A3": 16.3, "largest_move_of_the_host_A": 0.07, "guest_Bader_charge_e": -1.15}}], "at_the_boundary": [{"form": "in place of Mo, 1.4 Å from the plane (the roomiest site)", "such_places_per_nm2": 2.25, "r²SCAN": {"site_without_the_guest": {"neighbours": "15 Mo at a mean 3.06 Å", "Voronoi_volume_A3": 18.1}, "guest_off_that_site_A": 0.39, "guest_to_neighbours_A": {"Mo": [2.88, 2.88, 2.91, 2.93, 2.93, 2.96, 3.03, 3.04, 3.07, 3.09, 3.11, 3.17, 3.19]}, "guest_Voronoi_volume_A3": 18.8, "largest_move_of_the_host_A": 0.18, "guest_Bader_charge_e": -1.03, "segregation_energy_eV": -1.36}}, {"form": "in place of Mo, 1.4 Å from the plane", "such_places_per_nm2": 2.25, "r²SCAN": {"site_without_the_guest": {"neighbours": "14 Mo at a mean 3.03 Å", "Voronoi_volume_A3": 17.8}, "guest_off_that_site_A": 0.42, "guest_to_neighbours_A": {"Mo": [2.88, 2.88, 2.92, 2.93, 2.94, 2.96, 3.03, 3.04, 3.07, 3.1, 3.1, 3.18, 3.19, 3.59]}, "guest_Voronoi_volume_A3": 18.8, "largest_move_of_the_host_A": 0.54, "guest_Bader_charge_e": -1.03, "segregation_energy_eV": -1.33}}, {"form": "in place of Mo, 1.5 Å from the plane", "such_places_per_nm2": 2.25, "r²SCAN": {"site_without_the_guest": {"neighbours": "14 Mo at a mean 3.02 Å", "Voronoi_volume_A3": 17.6}, "guest_off_that_site_A": 0.46, "guest_to_neighbours_A": {"Mo": [2.87, 2.88, 2.91, 2.92, 2.94, 2.98, 3.02, 3.05, 3.07, 3.08, 3.11, 3.17, 3.2]}, "guest_Voronoi_volume_A3": 18.7, "largest_move_of_the_host_A": 0.84, "guest_Bader_charge_e": -1.03, "segregation_energy_eV": -1.29}}, {"form": "in place of Mo, 1.5 Å from the plane", "such_places_per_nm2": 2.25, "r²SCAN": {"site_without_the_guest": {"neighbours": "14 Mo at a mean 3.01 Å", "Voronoi_volume_A3": 17.5}, "guest_off_that_site_A": 0.5, "guest_to_neighbours_A": {"Mo": [2.87, 2.88, 2.92, 2.93, 2.93, 2.96, 3.03, 3.03, 3.07, 3.09, 3.1, 3.18, 3.19, 3.59]}, "guest_Voronoi_volume_A3": 18.7, "largest_move_of_the_host_A": 1.24, "guest_Bader_charge_e": -1.03, "segregation_energy_eV": -1.27}}, {"form": "in place of Mo, on the plane", "such_places_per_nm2": 2.25, "r²SCAN": {"site_without_the_guest": {"neighbours": "9 Mo at a mean 2.75 Å", "Voronoi_volume_A3": 16.4}, "guest_off_that_site_A": 0.47, "guest_to_neighbours_A": {"Mo": [2.6, 2.64, 2.65, 2.74, 2.74, 2.75, 2.81, 2.88, 2.9, 3.1]}, "guest_Voronoi_volume_A3": 16.4, "largest_move_of_the_host_A": 0.39, "guest_Bader_charge_e": -1.18, "segregation_energy_eV": -0.9}}, {"form": "in place of Mo, 0.3 Å from the plane", "such_places_per_nm2": 2.25, "r²SCAN": {"site_without_the_guest": {"neighbours": "9 Mo at a mean 2.73 Å", "Voronoi_volume_A3": 15.8}, "guest_to_neighbours_A": {"Mo": [2.6, 2.64, 2.65, 2.74, 2.74, 2.75, 2.81, 2.88, 2.89, 3.11]}, "guest_Voronoi_volume_A3": 16.4, "largest_move_of_the_host_A": 0.14, "guest_Bader_charge_e": -1.18, "segregation_energy_eV": -0.89}}, {"form": "in place of Mo, 2.5 Å from the plane (the tightest site)", "such_places_per_nm2": 2.25, "r²SCAN": {"site_without_the_guest": {"neighbours": "13 Mo at a mean 2.85 Å", "Voronoi_volume_A3": 15.2}, "guest_to_neighbours_A": {"Mo": [2.68, 2.69, 2.72, 2.73, 2.81, 2.81, 2.89, 2.89, 2.93, 3.04, 3.07, 3.09, 3.19]}, "guest_Voronoi_volume_A3": 16.1, "largest_move_of_the_host_A": 0.17, "guest_Bader_charge_e": -1.19, "segregation_energy_eV": -0.7}}], "lowest_form": {"segregation_energy_eV": {"r²SCAN": -1.36, "PBEsol": -1.27, "RPBE": -1.29}, "agreement": "The methods agree on the sign. In r²SCAN, PBEsol and RPBE the boundary binds the guest. They span 0.09 eV, or 7% of the largest."}, "cohesion": {"method": "The cell is parted at the weakest cut that was found for the clean boundary (others may be as weak) by 13 Å of vacuum, with a dipole correction, and relaxed. The change in the work of separation is the guest's energy on the faces less that in its lowest form at the boundary (Rice and Wang's measure), so a positive one strengthens it and a negative one embrittles it. This is ideal brittle parting, with no plasticity, and it matters only as far as the guest gathers there. r²SCAN relaxed 6 of the potential's forms on the faces. Some places that would also draw an added Mo atom out of the perfect crystal aren't counted for an added guest.", "lab_check": "This sort passed its lab check, of the sign of a guest's effect on cohesion in metals. Most of those measurements are loose, and the size of the change is unchecked.", "with_the_guest_in_its_lowest_form_on_or_just_under_either_face": {"form": "in place of Mo, 0.3 Å beyond the outermost plane of a face", "r²SCAN": {"site_without_the_guest": {"neighbours": "7 Mo at a mean 2.77 Å"}, "guest_off_that_site_A": 0.42, "guest_to_neighbours_A": {"Mo": [2.79, 2.79, 2.87, 2.87, 3.08, 3.08, 3.12, 3.31]}, "largest_move_of_the_host_A": 0.06, "guest_Bader_charge_e": -0.83, "change_in_work_function_eV": 0.17, "segregation_energy_eV": -2.62}, "change_in_work_of_separation_eV_per_guest": {"r²SCAN": -1.26, "PBEsol": -1.26, "RPBE": -1.36}, "at_this_coverage": {"r²SCAN": {"J_m2": -0.23, "percent_of_the_clean_work": -4.9}}, "agreement": "The methods agree on the sign. In r²SCAN, PBEsol and RPBE it lowers the work of separation of the boundary. They span 0.10 eV, or 7% of the largest."}, "with_the_guest_left_where_that_cut_finds_it": {"form": "in place of Mo, 1.1 Å beneath the outermost plane of a face, though open to the vacuum", "r²SCAN": {"site_without_the_guest": {"neighbours": "10 Mo at a mean 2.86 Å"}, "guest_to_neighbours_A": {"Mo": [2.8, 2.8, 2.86, 2.86, 2.86, 2.86, 3.11, 3.11, 3.21, 3.22]}, "largest_move_of_the_host_A": 0.13, "guest_Bader_charge_e": -1.02, "change_in_work_function_eV": -0.05, "segregation_energy_eV": -1.65}, "change_in_work_of_separation_eV_per_guest": {"r²SCAN": -0.28, "PBEsol": -0.27, "RPBE": -0.35}, "at_this_coverage": {"r²SCAN": {"J_m2": -0.05, "percent_of_the_clean_work": -1.1}}, "agreement": "The methods agree on the sign. In r²SCAN, PBEsol and RPBE it lowers the work of this parting, which isn't the easiest. They span 0.08 eV, or 23% of the largest."}}, "structure": {"about": "The lowest form at the boundary, relaxed in r²SCAN, in Å, from the guest outwards. The boundary is normal to z.", "cell": [[12.603, 0.0, 0.0], [0.0, 7.045, 0.0], [0.0, 0.0, 26.192]], "atoms": "Au 0.00 0.00 0.00; Mo 1.62 2.38 -0.02; Mo -1.61 2.38 -0.01; Mo -1.64 -1.99 -1.35; Mo 1.66 -1.99 -1.37; Mo 1.28 -2.34 1.21; Mo -1.33 -2.34 1.24; Mo 1.60 0.09 2.57; Mo -1.62 0.10 2.57; Mo 0.00 2.27 2.06; Mo -3.06 0.09 -0.44; Mo 3.08 0.10 -0.45; Mo -1.56 0.81 -2.64; Mo 1.59 0.81 -2.65; Mo 0.01 2.97 -2.03; Mo 0.01 -1.25 -3.39; Mo -0.01 -1.95 3.51; Mo 3.11 2.28 2.05; Mo -3.12 2.29 2.05; Mo 3.76 -2.31 0.95; Mo -3.81 -2.29 0.97; Mo -3.17 2.95 -2.05; Mo 3.18 2.95 -2.06; Mo -3.13 -1.26 -3.42; Mo 3.16 -1.26 -3.43; Mo -0.01 0.82 4.77; Mo 3.10 -1.98 3.43; Mo 0.01 1.55 -4.81; Mo -3.13 -1.97 3.44; Mo 4.75 2.27 -0.04; Mo -4.74 2.28 -0.03; Mo 1.55 2.94 4.09; Mo -1.57 2.94 4.10; Mo -4.73 -1.96 -1.45; Mo 4.74 -1.95 -1.45; Mo 4.76 0.04 2.43; Mo -4.77 0.05 2.44; Mo -4.72 0.82 -2.71; Mo 4.73 0.82 -2.72; Mo -1.56 -3.40 -4.12; Mo 1.59 -3.40 -4.13; Mo 3.14 0.81 4.73; Mo -1.56 -0.57 -5.50; Mo -3.16 0.82 4.74; Mo 1.59 -0.57 -5.51; Mo 1.57 -1.27 5.48; Mo -1.59 -1.27 5.49; Mo -3.14 1.54 -4.82; Mo 3.16 1.54 -4.83; Mo -6.29 0.13 -0.50; Mo 6.29 -2.35 0.71; Mo 0.02 -2.67 -6.22; Mo 4.71 2.94 4.04; Mo -4.72 2.94 4.05; Mo 6.30 2.32 2.02; Mo -0.01 -3.41 6.22; Mo -4.72 -3.40 -4.17; Mo 4.74 -3.40 -4.18; Mo 1.56 1.53 6.87; Mo -1.59 1.53 6.88; Mo -6.30 2.95 -2.08; Mo -6.29 -1.26 -3.45; Mo 4.72 -1.27 5.43; Mo -4.71 -0.57 -5.55; Mo -4.74 -1.27 5.43; Mo 4.74 -0.57 -5.57; Mo 6.29 -2.00 3.27; Mo -1.56 2.27 -6.89; Mo 1.59 2.26 -6.91; Mo -3.14 -2.68 -6.24; Mo 3.16 -2.68 -6.26; Mo 0.02 0.12 -7.62; Mo -0.02 -0.57 7.61; Mo 3.14 -3.41 6.17; Mo -3.16 -3.40 6.18; Mo 6.29 0.80 4.67; Mo -6.29 1.53 -4.86; Mo 3.14 -0.57 7.56; Mo -3.17 -0.57 7.58; Mo -3.14 0.13 -7.63; Mo 3.17 0.12 -7.65; Mo 4.71 1.54 6.83; Mo -4.74 1.54 6.84; Mo -4.71 2.26 -6.95; Mo -1.56 -1.96 -8.34; Mo 4.74 2.26 -6.97; Mo 1.59 -1.96 -8.36; Mo 1.56 -2.68 8.29; Mo -1.59 -2.69 8.30; Mo -6.29 -2.68 -6.27; Mo -0.02 2.26 9.01; Mo 6.29 -3.40 6.12; Mo 0.01 2.96 -8.99; Mo 3.14 2.26 8.95; Mo -1.56 0.82 -9.60; Mo -3.17 2.26 8.97; Mo 1.57 0.82 -9.63; Mo -4.71 -1.95 -8.39; Mo 1.55 0.12 9.69; Mo 6.29 -0.57 7.52; Mo -1.59 0.12 9.71; Mo 4.74 -1.95 -8.42; Mo 4.71 -2.68 8.25; Mo -4.74 -2.68 8.26; Mo -6.29 0.12 -7.68; Mo -3.11 2.96 -9.01; Mo 3.15 2.95 -9.04; Mo -0.02 -1.95 10.45; Mo 0.04 -1.27 -10.57; Mo 4.71 0.12 9.65; Mo -4.74 0.12 9.66; Mo -4.66 0.83 -9.72; Mo 4.73 0.85 -9.81; Mo 3.13 -1.96 10.39; Mo -3.17 -1.96 10.41; Mo -3.16 -1.24 -10.60; Mo 6.29 2.26 8.91; Mo 3.20 -1.22 -10.65; Mo -6.28 2.95 -9.05; Mo 1.58 2.95 11.07; Mo -1.60 2.95 11.08; Mo -1.55 -3.40 -11.03; Mo 1.56 -3.44 -11.04; Mo -0.12 1.19 -11.79; Mo -0.01 0.85 11.84; Mo 3.15 0.82 11.66; Mo -3.22 0.83 11.74; Mo 6.29 -1.96 10.37; Mo -2.69 1.19 -11.95; Mo 4.72 2.95 11.02; Mo 2.36 1.10 -12.08; Mo -4.76 2.96 11.04; Mo 6.29 -1.18 -10.67; Mo -4.68 -3.44 -11.05; Mo 4.72 -3.47 -11.07; Mo 1.52 -1.22 12.68; Mo -1.57 -1.18 12.71; Mo 6.28 0.81 11.63; Mo -5.19 1.19 -12.21; Mo 4.85 1.19 -12.37; Mo 4.69 -1.27 12.60; Mo -4.71 -1.24 12.64; Mo 0.00 -3.47 -13.09; Mo 3.17 -3.44 13.07; Mo -3.19 -3.44 13.08; Mo 6.28 -3.40 13.07"}, "run_times": ["relaxations with the learned potential PET-MAD, which propose the guest's sites, 3 runs (128 to 146 atoms): 91 to 136 s each on 16 vCPUs (AMD EPYC, Intel Xeon).", "r²SCAN relaxation, 16 runs (128 to 146 atoms): 177 to 1,365 s each on 8 vCPUs (AMD EPYC, Intel Xeon).", "r²SCAN single point, with a search for lower electronic states, in the DFT code, 2 runs (128 atoms): 340 to 561 s each on 16 vCPUs (AMD EPYC, Intel Xeon).", "PBEsol stresses of the perfect crystal, for its lattice, in the DFT code (1 atoms): 5 s on 16 vCPUs (AMD EPYC).", "PBEsol single point, with a search for lower electronic states, in the DFT code, 4 runs (128 to 146 atoms): 23 to 36 s each on one H100.", "PBEsol single point, with a search for lower electronic states, in the DFT code, 3 runs (128 to 146 atoms): 21 to 42 s each on one H200.", "RPBE stresses of the perfect crystal, for its lattice, in the DFT code (1 atoms): 4 s on 16 vCPUs (AMD EPYC).", "RPBE single point, with a search for lower electronic states, in the DFT code, 5 runs (128 to 146 atoms): 17 to 37 s each on one H100.", "r²SCAN single point, with a search for lower electronic states, in the DFT code (146 atoms): 43 s on one H200.", "r²SCAN single point, with a search for lower electronic states, in the DFT code, 10 runs (146 atoms): 42 to 79 s each on one H100.", "RPBE single point, with a search for lower electronic states, in the DFT code, 2 runs (146 atoms): 21 to 38 s each on one H200.", "r²SCAN relaxation (146 atoms): 13 s on one H200.", "r²SCAN relaxation, 8 runs (146 to 147 atoms): 14 to 23 s each on one H100."]}